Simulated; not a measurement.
{"formula": "LuYO3", "space_group": "C2", "property": "dielectric response", "method": {"name": "r²SCAN perturbation theory, at 0 K", "program": "dft", "known_error": "In our tests against measurements, in r²SCAN, electronic permittivities of main-group and closed-shell compounds were typically 4% too high (65 crystals), and static ones under 20 were 4% off (85, mostly measured at room temperature)."}, "notes": ["The indices and the reflectance, at normal incidence, hold well below the gap and above the vibrations, and the polarisability is by Clausius and Mossotti's relation. A single permittivity is a mean over directions, and the single index and the reflectance follow from the mean electronic permittivity. The principal indices are listed lowest first, and the birefringence is their spread.", "Tensors have x along a and y in the plane of a and b, and a Born tensor is that of the atom at its site's listed position, with a row for each direction of the field. An element's sites are numbered in the structure's order.", "The listed frequencies are harmonic, at Γ and transverse, with each degenerate set given once. Stability away from Γ wasn't calculated.", "The static permittivity is for a cell that keeps its shape, so it leaves out any part from a piezoelectric strain.", "The remaining notes are on the crystal's structure and ground state.", "The gap in r²SCAN is typically 20 to 30% too narrow, by our tests."], "structure": {"cell": {"a": 14.822, "b": 10.485, "c": 10.481, "beta": 135}, "sites": [["Lu", "2a", 0, 0, 0], ["Lu", "2a", 0, 0.4987, 0], ["Lu", "4c", 0.2181, 0.4671, 0.9683], ["Lu", "4c", 0.249, 0.2171, 0.2156], ["Lu", "4c", 0.2491, 0.717, 0.2806], ["Y", "2b", 0, 0.4357, 0.5], ["Y", "2b", 0, 0.9343, 0.5], ["Y", "4c", 0.0009, 0.217, 0.7515], ["Y", "4c", 0.0024, 0.7175, 0.7549], ["Y", "4c", 0.2187, 0.9671, 0.4684], ["O", "4c", 0.0994, 0.3477, 0.9925], ["O", "4c", 0.0989, 0.8472, 0.2039], ["O", "4c", 0.101, 0.0886, 0.4936], ["O", "4c", 0.1016, 0.5882, 0.7109], ["O", "4c", 0.1278, 0.5756, 0.2768], ["O", "4c", 0.1299, 0.3566, 0.4793], ["O", "4c", 0.1302, 0.0733, 0.9791], ["O", "4c", 0.1323, 0.8589, 0.785], ["O", "4c", 0.1407, 0.1195, 0.2578], ["O", "4c", 0.1422, 0.8123, 0.5228], ["O", "4c", 0.1442, 0.616, 0.0255], ["O", "4c", 0.1454, 0.316, 0.7663]], "relaxed_in": "r²SCAN", "starting_structure": "a guess, made by putting other elements into another crystal's structure, and relaxing or resizing it with learned potentials"}, "values": {"static_permittivity": 12.8, "electronic_permittivity": 3.81, "ionic_permittivity": 8.99, "refractive_index": 1.95, "principal_refractive_indices": [1.95, 1.951, 1.953], "birefringence": 0.002, "reflectance_below_the_gap": 0.104, "electronic_polarisability_Å3_per_formula_unit": 8.31, "static_permittivity_tensor": [[12.8, 0, 0.1], [0, 12.8, 0], [0.1, 0, 12.8]], "electronic_permittivity_tensor": [[3.81, 0, 0], [0, 3.8, 0], [0, 0, 3.81]], "born_charges_e": [{"site": "Lu1", "mean": 3.53, "tensor": [[3.26, 0, -0.12], [0, 3.39, 0], [-0.08, 0, 3.95]]}, {"site": "Lu2", "mean": 3.53, "tensor": [[4.01, 0, -0.1], [0, 3.36, 0], [-0.14, 0, 3.22]]}, {"site": "Lu3", "mean": 3.53, "tensor": [[3.43, 0.24, -0.08], [0.27, 3.79, -0.29], [-0.08, -0.27, 3.38]]}, {"site": "Lu4", "mean": 3.53, "tensor": [[3.58, 0.28, 0.21], [0.24, 3.47, 0.24], [0.21, 0.28, 3.54]]}, {"site": "Lu5", "mean": 3.53, "tensor": [[3.54, 0.29, 0.19], [0.25, 3.49, 0.25], [0.19, 0.29, 3.57]]}, {"site": "Y1", "mean": 3.66, "tensor": [[3.37, 0, -0.13], [0, 3.49, 0], [-0.1, 0, 4.11]]}, {"site": "Y2", "mean": 3.66, "tensor": [[4.05, 0, -0.08], [0, 3.52, 0], [-0.11, 0, 3.41]]}, {"site": "Y3", "mean": 3.8, "tensor": [[3.37, 0.61, 0.02], [0.61, 3.77, 0], [-0.01, -0.04, 4.26]]}, {"site": "Y4", "mean": 3.8, "tensor": [[4.26, 0.03, -0.01], [0, 3.77, -0.61], [0.02, -0.61, 3.37]]}, {"site": "Y5", "mean": 3.66, "tensor": [[3.53, -0.27, -0.06], [-0.3, 3.87, 0.27], [-0.06, 0.24, 3.58]]}, {"site": "O1", "mean": -2.4, "tensor": [[-2.34, 0.36, -0.06], [0.24, -2.65, 0.05], [-0.03, -0.01, -2.21]]}, {"site": "O2", "mean": -2.41, "tensor": [[-2.24, 0, -0.03], [0.05, -2.66, 0.25], [-0.08, 0.37, -2.33]]}, {"site": "O3", "mean": -2.43, "tensor": [[-2.34, -0.34, -0.07], [-0.24, -2.67, -0.06], [-0.03, -0.01, -2.3]]}, {"site": "O4", "mean": -2.43, "tensor": [[-2.27, 0, -0.03], [-0.05, -2.66, -0.23], [-0.06, -0.34, -2.35]]}, {"site": "O5", "mean": -2.42, "tensor": [[-2.3, 0.09, -0.14], [0.14, -2.26, 0.21], [-0.18, 0.11, -2.72]]}, {"site": "O6", "mean": -2.45, "tensor": [[-2.72, -0.13, -0.18], [-0.22, -2.3, -0.15], [-0.15, -0.09, -2.34]]}, {"site": "O7", "mean": -2.4, "tensor": [[-2.71, 0.13, -0.19], [0.25, -2.25, 0.13], [-0.14, 0.06, -2.26]]}, {"site": "O8", "mean": -2.43, "tensor": [[-2.3, -0.06, -0.14], [-0.14, -2.29, -0.26], [-0.19, -0.15, -2.7]]}, {"site": "O9", "mean": -2.42, "tensor": [[-2.69, -0.19, 0.24], [-0.2, -2.31, 0.1], [0.13, 0.06, -2.26]]}, {"site": "O10", "mean": -2.42, "tensor": [[-2.24, -0.07, 0.13], [-0.13, -2.31, 0.2], [0.24, 0.19, -2.72]]}, {"site": "O11", "mean": -2.41, "tensor": [[-2.25, 0.09, 0.15], [0.15, -2.33, -0.22], [0.27, -0.2, -2.63]]}, {"site": "O12", "mean": -2.41, "tensor": [[-2.66, 0.2, 0.27], [0.22, -2.33, -0.18], [0.15, -0.1, -2.23]]}], "infrared_active_frequencies_cm-1": [99, 99, 99, 101, 102, 103, 105, 107, 108, 111, 111, 115, 124, 127, 133, 135, 135, 138, 141, 143, 144, 149, 152, 157, 157, 164, 165, 170, 175, 181, 186, 191, 203, 204, 205, 209, 215, 217, 229, 232, 236, 237, 261, 267, 272, 282, 286, 290, 309, 311, 312, 315, 317, 318, 320, 323, 323, 327, 327, 329, 333, 334, 334, 352, 353, 354, 354, 355, 358, 358, 364, 365, 370, 371, 374, 383, 384, 386, 388, 390, 398, 404, 405, 407, 407, 416, 418, 419, 434, 441, 442, 443, 451, 466, 466, 471, 477, 479, 479, 497, 498, 499, 519, 533, 536, 539, 564, 567, 568, 574, 582, 584, 595, 597, 601, 601, 604], "permittivity_that_each_adds": [0.0, 0.01, 0.0, 0.01, 0.01, 0.0, 0.01, 0.0, 0.0, 0.0, 0.01, 0.0, 0.0, 0.01, 0.0, 0.01, 0.01, 0.0, 0.01, 0.0, 0.0, 0.02, 0.02, 0.0, 0.0, 0.0, 0.0, 0.0, 0.0, 0.01, 0.01, 0.0, 0.0, 0.01, 0.02, 0.0, 0.02, 0.02, 0.0, 0.13, 0.07, 0.0, 0.16, 0.02, 0.17, 1.52, 1.35, 1.3, 0.05, 0.02, 0.0, 0.0, 0.01, 0.0, 0.03, 0.04, 0.03, 0.05, 0.08, 0.4, 0.35, 0.0, 0.42, 0.02, 0.01, 0.0, 0.01, 0.01, 0.01, 0.0, 0.0, 0.01, 0.7, 0.76, 0.76, 0.01, 0.03, 0.0, 0.0, 0.01, 0.0, 0.0, 0.01, 0.0, 0.0, 0.02, 0.01, 0.02, 0.0, 0.0, 0.0, 0.0, 0.0, 0.0, 0.02, 0.01, 0.0, 0.0, 0.0, 0.0, 0.0, 0.0, 0.0, 0.0, 0.0, 0.0, 0.04, 0.03, 0.04, 0.0, 0.0, 0.0, 0.0, 0.0, 0.0, 0.0, 0.0], "other_optical_frequencies_cm-1": [], "highest_polar_longitudinal_frequency_cm-1": 623}, "ground_state": {"method": "r²SCAN", "program": "dft", "energy_above_hull_meV_per_atom": 3, "magnetic_order": "none"}, "notes_on_the_results": {"notes": ["Of the 8.99 that the ions add to the mean permittivity, 1.52 comes from the vibration at 282 cm⁻¹ (kinetic energy 85% O), 1.35 from that at 286 cm⁻¹ (75% O and 21% Y) and 1.30 from that at 290 cm⁻¹ (77% O and 19% Y). The lowest vibration that adds 0.1 or more is at 232 cm⁻¹ (77% Y and 18% O), and adds 0.13. The polar vibrations' mean frequency, weighted by what each adds and taken over inverse squares, is 305 cm⁻¹. That leaves out those under 149 cm⁻¹, which together add only 0.09.", "The lowest optical vibration's kinetic energy is 50% Lu and 45% Y, and the highest one's 97% O."]}, "run_times": {"this_property": ["r²SCAN DFPT Γ-point phonons, permittivity and Born charges with their ground state (40 atoms, 24 k-points, further k-points of its own for the field's response): 6.3 min on 16 vCPUs (AMD EPYC)."]}}